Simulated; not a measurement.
{"title": "Ordered monolayers of R–SH (R = phenyl) on bare Ag(111)", "method": "Plane-wave PAW DFT in VASP 6.6.1, at 0 K with no vibrations. rev-vdW-DF2 relaxed the structures, and r²SCAN+rVV10, optB88-vdW and BEEF-vdW are single points on those. The three vdW-DFs use VASP's recommended PAW datasets at 500 eV, and r²SCAN+rVV10 harder ones at 600 eV. The single points have real-space projectors, a dipole correction and on a metal a finer mesh of k-points than the relaxations. Smearing is Gaussian, of 0.15 eV on a metal and otherwise 0.03, and energies are extrapolated to none. At each density, rigid molecules with extended chains were packed from random starts, the learned potential PET-MAD-S with D3 relaxed and varied the best of those, and DFT relaxed the lowest few. The free molecule is the lowest of up to four conformers, with its chain extended.", "known_errors": "This kind of calculation missed our marks against measured monolayers, each of which was compared at its measured density, or else at the one with the lowest energy per molecule. For 33 layers the change of work function was off by 0.5 to 0.6 eV (69 to 87%, by the functional), mostly too negative, which is about as poor as guessing one value. Only 8 of those were measured from a clean face, and there rev-vdW-DF2 was off by 0.4 eV (56%). The tilts of 22 were off by 23° (109%), mostly too large. The thicknesses of 13 were off by 18%, and the densities of 18 by 19%, both mostly too small. The energies are unchecked. A second, harder search of 55 random layers found a packing over 0.1 eV lower for 3 of them, by up to 0.3 eV (16%). It moved their changes of work function, which depend strongly on the packing, by about 0.14 eV (12%) on average, and by up to 1.6 eV. Finer k-points moved 16 layers' energies by at most 0.02 eV (0.3% on average). The layer is a perfect crystal with at most three molecules in its cell, on a flat face. So small a cell can space the heads unevenly, which overstates a layer's crowding. A real layer has disordered chains, domains and pinholes, and may rebuild the face, as thiolates do on Cu, Ag and Au by binding adatoms. The search started from the stated form of the head, with acidic protons free to move, so another form may be lower. No barrier to forming the layer, or to its falling apart, was calculated. The energies leave out the entropy that a gas loses on binding, and any solvent, so they don't by themselves say which density forms. ", "face": {"name": "bare Ag(111)", "made": "The slab was cut from the bulk crystal, with 4 atomic layers. The lowest 2 are held at the bulk's places. It keeps the lattice constants of r²SCAN+rVV10, and was relaxed again in each layer's own cell."}, "molecule": {"formula": "C₆H₆S", "smiles": "Sc1ccccc1", "R": "phenyl"}, "equation": "R–SH → RS* + ½ H₂", "notation": "* marks what is on the face, and a negative energy is downhill from the clean face and the gas. A tilt is from the face's normal, and the thickness runs from the clean face's highest atom to each molecule's highest, both other than H, and is averaged over the cell's molecules. The change of work function is that of the vacuum level over the face, against that under the slab.", "layers": [{"molecules_per_nm²": 4.63, "area_per_molecule_Å²": 21.6, "molecules_in_the_cell": 2, "k_points": "5×8", "energy_of_the_equation_per_molecule_eV": {"rev-vdW-DF2": -0.99, "r²SCAN+rVV10": -1.18, "optB88-vdW": -1.13, "BEEF-vdW": -0.52}, "energy_per_area_in_rev-vdW-DF2_eV_per_nm²": -4.6, "change_of_work_function_eV": {"rev-vdW-DF2": -0.83, "r²SCAN+rVV10": -0.75, "optB88-vdW": -0.76, "BEEF-vdW": -0.59}, "work_function_of_the_clean_slab_eV": {"rev-vdW-DF2": 4.78, "r²SCAN+rVV10": 4.53, "optB88-vdW": 4.79, "BEEF-vdW": 4.65}, "tilt_of_each_tail_degrees": [24, 24], "thickness_Å": 6.1, "each_molecule's_bonds_to_the_face_Å": ["S–Ag 2.53, S–Ag 2.54, S–Ag 2.72", "S–Ag 2.53, S–Ag 2.54, S–Ag 2.72"], "packings_relaxed_with_the_potential": 63, "DFT's_other_packings_above_it_eV_per_molecule": [0.05, 0.05]}, {"molecules_per_nm²": 3.97, "area_per_molecule_Å²": 25.2, "molecules_in_the_cell": 2, "k_points": "4×9", "energy_of_the_equation_per_molecule_eV": {"rev-vdW-DF2": -0.98, "r²SCAN+rVV10": -1.18, "optB88-vdW": -1.12, "BEEF-vdW": -0.52}, "energy_per_area_in_rev-vdW-DF2_eV_per_nm²": -3.9, "change_of_work_function_eV": {"rev-vdW-DF2": -0.56, "r²SCAN+rVV10": -0.48, "optB88-vdW": -0.5, "BEEF-vdW": -0.33}, "work_function_of_the_clean_slab_eV": {"rev-vdW-DF2": 4.79, "r²SCAN+rVV10": 4.55, "optB88-vdW": 4.81, "BEEF-vdW": 4.67}, "tilt_of_each_tail_degrees": [50, 37], "thickness_Å": 5.4, "each_molecule's_bonds_to_the_face_Å": ["S–Ag 2.51, S–Ag 2.56, S–Ag 2.90", "S–Ag 2.51, S–Ag 2.61, S–Ag 2.95"], "packings_relaxed_with_the_potential": 56, "DFT's_other_packings_above_it_eV_per_molecule": [0.01, 0.08]}, {"molecules_per_nm²": 3.47, "area_per_molecule_Å²": 28.8, "molecules_in_the_cell": 1, "k_points": "7×8", "energy_of_the_equation_per_molecule_eV": {"rev-vdW-DF2": -1.0, "r²SCAN+rVV10": -1.19, "optB88-vdW": -1.13, "BEEF-vdW": -0.54}, "energy_per_area_in_rev-vdW-DF2_eV_per_nm²": -3.5, "change_of_work_function_eV": {"rev-vdW-DF2": -0.38, "r²SCAN+rVV10": -0.29, "optB88-vdW": -0.34, "BEEF-vdW": -0.17}, "work_function_of_the_clean_slab_eV": {"rev-vdW-DF2": 4.8, "r²SCAN+rVV10": 4.56, "optB88-vdW": 4.82, "BEEF-vdW": 4.68}, "tilt_of_each_tail_degrees": [45], "thickness_Å": 5.1, "each_molecule's_bonds_to_the_face_Å": ["S–Ag 2.51, S–Ag 2.52"], "packings_relaxed_with_the_potential": 52, "DFT's_other_packings_above_it_eV_per_molecule": [0.02, 0.04]}], "between_the_densities": {"molecules_per_nm²_with_the_lowest_energy_per_molecule": {"rev-vdW-DF2": 3.47, "r²SCAN+rVV10": 3.47, "optB88-vdW": 3.47, "BEEF-vdW": 3.47}, "one_density_is_within_0.05_eV_of_the_lowest_in_every_method": true, "energy_of_each_added_molecule_eV": {"from 3.47 to 3.97 per nm²": {"rev-vdW-DF2": -0.9, "r²SCAN+rVV10": -1.1, "optB88-vdW": -1.1, "BEEF-vdW": -0.4}, "from 3.97 to 4.63 per nm²": {"rev-vdW-DF2": -1.0, "r²SCAN+rVV10": -1.2, "optB88-vdW": -1.1, "BEEF-vdW": -0.6}}, "note": "An added molecule's energy is a small difference between two layers, which magnifies their errors several times."}, "structure_of_one_layer": {"molecules_per_nm²": 4.63, "cell_Å": [[-8.648, 0.0, 0.0], [0.0, -4.993, 0.0], [0.0, 0.0, 30.0]], "atoms_Å": ["Ag -2.88 -3.33 1.00 held", "Ag -1.44 -4.16 3.35 held", "Ag -0.02 -5.00 5.74", "Ag -7.22 -0.90 8.02", "Ag 0.00 -3.33 1.00 held", "Ag -7.21 -4.16 3.35 held", "Ag -5.75 -5.00 5.74", "Ag -4.37 -0.79 8.11", "Ag -1.44 -0.83 1.00 held", "Ag 0.00 -1.66 3.35 held", "Ag -7.21 -2.51 5.70", "Ag -5.72 -3.28 8.11", "Ag -5.77 -3.33 1.00 held", "Ag -4.32 -4.16 3.35 held", "Ag -2.88 -5.01 5.70", "Ag -1.40 -0.81 8.11", "Ag -7.21 -0.83 1.00 held", "Ag -5.77 -1.66 3.35 held", "Ag -4.34 -2.50 5.74", "Ag -2.88 -3.39 8.02", "Ag -4.32 -0.83 1.00 held", "Ag -2.88 -1.66 3.35 held", "Ag -1.43 -2.50 5.74", "Ag -0.04 -3.30 8.11", "S -2.90 -6.54 10.02", "C -2.88 -5.68 11.58", "C -3.69 -4.57 11.84", "C -3.71 -4.01 13.11", "C -2.92 -4.55 14.14", "C -2.11 -5.65 13.88", "C -2.07 -6.21 12.60", "H -4.33 -4.16 11.04", "H -4.34 -3.14 13.31", "H -2.95 -4.10 15.13", "H -1.48 -6.08 14.66", "H -1.44 -7.08 12.39", "S -7.19 -4.04 10.02", "C -7.22 -3.18 11.58", "C -8.03 -3.71 12.60", "C -8.00 -3.15 13.87", "C -7.18 -2.05 14.13", "C -6.39 -1.51 13.11", "C -6.40 -2.07 11.84", "H -8.66 -4.58 12.39", "H -8.63 -3.58 14.66", "H -7.15 -1.60 15.13", "H -5.75 -0.65 13.31", "H -5.76 -1.67 11.05"]}, "run_times": ["rev-vdW-DF2 relaxation of a molecule in VASP, with the learned potential PET-MAD-S choosing the steps (13 atoms): 258 s on 32 vCPUs (AMD EPYC).", "single points of a molecule in VASP, in rev-vdW-DF2, optB88-vdW, BEEF-vdW (13 atoms): 193 s on 32 vCPUs (AMD EPYC).", "single points of a molecule in VASP, in r²SCAN+rVV10 (13 atoms): 223 s on 32 vCPUs (AMD EPYC).", "rev-vdW-DF2 relaxation of a molecule in VASP, with the learned potential PET-MAD-S choosing the steps (2 atoms): 160 s on 8 vCPUs (AMD EPYC).", "single points of a molecule in VASP, in rev-vdW-DF2, optB88-vdW, BEEF-vdW (2 atoms): 206 s on 8 vCPUs (AMD EPYC).", "single points of a molecule in VASP, in r²SCAN+rVV10 (2 atoms): 183 s on 8 vCPUs (AMD EPYC).", "search over packings with the learned potential PET-MAD-S and D3, 2 runs (48 to 52 atoms): 215 to 239 s each on 32 vCPUs (AMD EPYC).", "rev-vdW-DF2 relaxation in VASP, with the learned potential PET-MAD-S choosing the steps, 15 runs (16 to 48 atoms): 374 to 2,536 s each on 16 vCPUs (AMD EPYC, Intel Xeon).", "single points in VASP, in rev-vdW-DF2, optB88-vdW, BEEF-vdW, 10 runs (16 to 48 atoms): 949 to 3,516 s each on 16 vCPUs (AMD EPYC, Intel Xeon).", "single points in VASP, in r²SCAN+rVV10, 6 runs (16 to 52 atoms): 1,097 to 2,569 s each on 32 vCPUs (AMD EPYC).", "single points in VASP, in rev-vdW-DF2, with spin, 2 runs (28 to 48 atoms): 268 to 3,174 s each on 16 vCPUs (AMD EPYC, Intel Xeon).", "rev-vdW-DF2 relaxation in VASP, with the learned potential PET-MAD-S choosing the steps, 3 runs (52 atoms): 919 to 1,877 s each on 32 vCPUs (AMD EPYC).", "single points in VASP, in rev-vdW-DF2, optB88-vdW, BEEF-vdW, 2 runs (52 atoms): 1,636 to 2,104 s each on 32 vCPUs (AMD EPYC).", "single points in VASP, in rev-vdW-DF2, with spin (52 atoms): 383 s on 32 vCPUs (AMD EPYC).", "search over packings with the learned potential PET-MAD-S and D3 (28 atoms): 125 s on 16 vCPUs (AMD EPYC)."]}